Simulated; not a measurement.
{"formula": "PdMo6Te6", "space_group": "C2", "property": "plasma frequency and Fermi velocity", "method": {"name": "r²SCAN+rVV10", "program": "The DFT code and BoltzTraP2 26.3.1", "known_error": "In our tests on 28 metals, its plasma frequencies missed the measured ones by 13% in the median and were mostly too high, most of all in the magnets Fe and FeSn, at 1.7 and 2.6 times the measured."}, "notes": ["BoltzTraP2 interpolated the bands from 1412 irreducible k-points. The sums over the Fermi surface are at 300 K, without spin–orbit coupling. The plasma frequency is Drude's, unscreened. All electrons are taken to have one mean free path λ, which isn't calculated. Correlations that make electrons heavier are left out."], "values": {"plasma_frequency_eV": 1.15, "rms_fermi_velocity_1e5_m_per_s": 1.66, "resistivity_times_mean_free_path_1e-16_ohm_m2": 68.2, "lowest_plasma_frequency_eV": 0.86, "highest_plasma_frequency_eV": 1.48, "resistivity_times_mean_free_path_along_best_axis_1e-16_ohm_m2": 42.8, "resistivity_times_mean_free_path_along_worst_axis_1e-16_ohm_m2": 123}, "structure": {"cell": {"a": 17.397, "b": 4.584, "c": 9.495, "beta": 122.13}, "sites": [["Pd", "2a", 0, 0, 0], ["Mo", "4c", 0.1447, 0.7737, 0.9104], ["Mo", "4c", 0.2011, 0.2707, 0.098], ["Mo", "4c", 0.1943, 0.272, 0.8145], ["Te", "4c", 0.0281, 0.2895, 0.79], ["Te", "4c", 0.1304, 0.7728, 0.6029], ["Te", "4c", 0.1578, 0.7576, 0.2249]], "relaxed_in": "r²SCAN+rVV10", "starting_structure": "a guess, made by putting other elements into another crystal's structure, and relaxing or resizing it with learned potentials"}, "ground_state": {"method": "r²SCAN+rVV10", "program": "dft", "energy_above_hull_meV_per_atom": 16, "magnetic_order": "none"}, "notes_on_the_results": {"notes": ["The plasma frequency is 1.48 eV at 7° from a, 1.01 along b and 0.86 at 7° from the normal to the ab plane, with a root mean square of 1.15. On their own k-mesh, these sums have 0.45 states per eV and atom at the Fermi level.", "The resistivity times λ is 42.8 × 10⁻¹⁶ Ω m² at 6° from a, 80.0 along b and 123 at 6° from the normal to the ab plane, with a harmonic mean of 68.2."]}, "run_times": {"this_property": ["r²SCAN+rVV10 single point with band energies, 8 runs (13 atoms, 135 k-points): from 23 s (bands at 72 k-points) to 89 s (bands at 706 k-points) on 16 vCPUs, summing to 8.8 min.", "BoltzTraP2, band interpolation and Boltzmann transport, 4 runs (13 atoms, 5 bands): from 2 s (72 irreducible k-points) to 7 s (1,412 irreducible k-points) on 4 vCPUs (AMD EPYC), summing to 15 s.", "Together these used 2.4 vCPU-hours."]}}